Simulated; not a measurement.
{"property": "how strain changes a point defect's energies", "host": "α-quartz", "formula": "SiO2", "defect": "vanadium on a site of Si", "symbol": "V_Si", "method": "Plane-wave PAW DFT, in a supercell of 144 sites with one k-point away from Γ, Gaussian smearing of 0.01 eV and no symmetry, at 0 K and without vibrations, dispersion or spin–orbit coupling. Each charge starts from its own lowest site, structure and spin, which a search of many sites, rebonded shapes and random moves had found in r²SCAN and HSE06, without strain. HSE06 relaxed the atoms to 0.005 eV/Å without strain, and to 0.01 at each strain of the series. DD-r²SCAN and r²SCAN each moved the atoms again, without strain. Each method has its own lattice and elastic constants, and its cutoff's middle is 510 eV in HSE06, 570 eV in DD-r²SCAN and 570 eV in r²SCAN. DD-r²SCAN is a dielectric-dependent global hybrid on r²SCAN, whose 41.7% of exact exchange is the inverse of r²SCAN's optical permittivity. G₀W₀ gives only the slope of the host's gap, on r²SCAN's orbitals and lattice and among 4×4×2 k-points, and warned that its gap or screening isn't converged. Each relaxed cell was searched for lower electronic states, with an open shell's net spin held. A strained one starts from the unstrained structure and magnetic order, so another form may come lower under strain. Dipoles come from the stress less the perfect supercell's, averaged over the defect's own symmetry. Charged formation energies have Kumagai and Oba's correction, with r²SCAN's static permittivity and its slope in the strain. Their dipoles take the band edge's own slope, in place of the program's estimated offset.", "known_error": "Against measurements, and as a share of their mean size, HSE06 missed the volumes of 12 dopants in Si, Ge, GaAs and diamond by 20% on average, the pressure shifts of 16 levels in Si, Ge, GaAs and InP by 19%, and the traceless dipoles of 6 defects in Si and diamond by 26%, with every clear sign right. Most of those levels' shifts are largely the band's own. No other host was checked, and so no oxide or nitride.", "definitions": "Strain and stress are positive in tension. The conventional cell's a lies along x and its b in the plane of x and y, and tensors are listed as xx, yy, zz, yz, xz and xy. The elastic dipole is minus the formation energy's slope in the strain, with the atoms' chemical potentials fixed. The relaxation volume is that energy's slope in the pressure, where 1 Å³ is 6.24 meV/GPa. It's the crystal's change of volume at a fixed number of sites. An atom's listed neighbours are only its nearest, and may leave out bonds that are over about a tenth longer. A charged defect's values depend on where its electrons go, and have the Fermi level tied to the valence band's top unless they name the conduction band. Where a strain splits either edge, dipoles and slopes take its mean, while the series takes the highest valence state and the lowest conduction one. Under biaxial strain the crystal is a film on the named plane with a free face, and under uniaxial stress a bar along the named direction with free sides, both by linear elasticity. Slopes are for the printed orientation under each equivalent plane or direction. The series takes at each sign the one that lowers the energy most, as if the defect could turn. Each charge is oriented and turned by itself, so the difference of two charges' printed slopes needn't be a level's. The values hold only for the printed form and its copies under the host's symmetry. Any form on an unlike site or along an unlike bond wasn't strained, though it can lie close in energy and have slopes of the other sign.", "notes": ["In this host relaxation volumes, and the slopes that follow from them, can depend on the supercell's size. In r²SCAN a larger supercell changed 5 of 14 tested states' relaxation volumes in this host by 12 to 26%.", "A charged state's volume from the pressure series' energies is rough in this host. A level that involves a strongly relaxed state can depend on the cell. ", "All the methods share a supercell and k-point that needn't have the host's symmetry. Where an unpaired electron has nearly equal orbitals to choose from, that can pick one or turn the dipole."], "host_crystal": {"space_group": "P3_221", "a_b_c_Å": {"HSE06": [4.982, 4.982, 5.467], "DD-r²SCAN": [4.904, 4.904, 5.392], "r²SCAN": [4.919, 4.919, 5.416]}, "volume_per_atom_Å3": {"HSE06": 13.06, "DD-r²SCAN": 12.48, "r²SCAN": 12.61}, "bulk_modulus_GPa": {"HSE06": 32, "DD-r²SCAN": 36, "r²SCAN": 38}, "elastic_constants_in_HSE06_GPa": {"C11": 87, "C12": -3, "C13": 7, "C14": 20, "C24": -20, "C33": 94, "C44": 55, "C56": 20, "C66": 45}, "band_gap_eV": {"HSE06": 7.7, "DD-r²SCAN": 10.63, "r²SCAN": 6.61}, "gap_under_pressure_meV_per_GPa": {"HSE06": 105.0, "DD-r²SCAN": 129.0, "r²SCAN": 93.1, "G₀W₀": 77.2}, "dipole_to_add_per_unit_charge_for_the_conduction_band_in_HSE06_eV": [3.5, 3.5, 3.0, 0.0, 0.0, 0.0]}, "states": [{"charge": 1, "net_spin_μB": 0, "structure_in_HSE06": {"point_group_within_0.1_Å": "2", "in_words": "One V has 4 O at 1.69 Å, and lies on a site of Si, which in the perfect crystal has 4 neighbours at a mean 1.61 Å.", "nearest_atoms_Å": ["V 0.00 0.00 0.00", "O -0.53 -1.42 0.74", "O -1.13 0.48 -1.16", "O 0.14 1.22 1.16", "O 1.49 -0.25 -0.74"]}, "Bader_charges_and_volumes_in_HSE06": "V +2.44 e and 7.3 Å³; the perfect host's O -1.68 e and 18.2 Å³; the perfect host's Si +3.35 e and 2.7 Å³", "elastic_dipole_eV": {"HSE06": [1.0, 0.3, 1.6, 0.0, 0.0, 0.7], "DD-r²SCAN": [0.7, 0.1, 1.5, 0.0, 0.0, 0.6], "r²SCAN": [1.1, 0.3, 1.9, 0.0, 0.0, 0.7]}, "relaxation_volume_Å3": {"HSE06": 4.7, "DD-r²SCAN": 3.3, "r²SCAN": 4.4}, "relaxation_volume_with_the_Fermi_level_at_the_conduction_band_Å3": {"HSE06": 21.5, "DD-r²SCAN": 23.9, "r²SCAN": 19.4}, "slopes_of_the_formation_energy": {"meV_per_%_of_biaxial_strain": {"(0 0 1)": {"HSE06": -11, "DD-r²SCAN": -6, "r²SCAN": -10}}, "meV_per_%_of_strain_under_uniaxial_stress": {"[1 0 0], [1 1 0]": {"HSE06": -9, "DD-r²SCAN": -6, "r²SCAN": -9}, "[0 1 0]": {"HSE06": 3, "DD-r²SCAN": 5, "r²SCAN": 5}}}}, {"charge": 0, "net_spin_μB": 1, "structure_in_HSE06": {"point_group_within_0.04_Å": "2", "in_words": "One V has 4 O at 1.76 Å, and lies on a site of Si, which in the perfect crystal has 4 neighbours at a mean 1.61 Å. The largest moments, in μB, are 0.88 on V.", "nearest_atoms_Å": ["V 0.00 0.00 0.00", "O 0.13 1.24 1.24", "O -1.14 0.51 -1.24", "O 1.63 -0.21 -0.64", "O -0.64 -1.51 0.64"]}, "Bader_charges_and_volumes_in_HSE06": "V +2.28 e and 8.1 Å³", "elastic_dipole_eV": {"HSE06": [3.9, 1.4, 1.3, 0.6, 1.0, 2.2], "DD-r²SCAN": [4.0, 1.5, 1.5, 0.6, 1.1, 2.2], "r²SCAN": [3.9, 1.7, 1.5, 0.7, 1.2, 1.9]}, "relaxation_volume_Å3": {"HSE06": 11.4, "DD-r²SCAN": 10.8, "r²SCAN": 10.3}, "slopes_of_the_formation_energy": {"meV_per_%_of_biaxial_strain": {"(0 0 1)": {"HSE06": -51, "DD-r²SCAN": -53, "r²SCAN": -53}}, "meV_per_%_of_strain_under_uniaxial_stress": {"[1 0 0], [1 1 0]": {"HSE06": -35, "DD-r²SCAN": -34, "r²SCAN": -32}, "[0 1 0]": {"HSE06": -3, "DD-r²SCAN": 1, "r²SCAN": -1}}}}, {"charge": -1, "net_spin_μB": 2, "structure_in_HSE06": {"point_group_within_0.04_Å": "1", "in_words": "One V has 4 O at 1.86 Å, and lies on a site of Si, which in the perfect crystal has 4 neighbours at a mean 1.61 Å. The host's other largest moves are O by 0.37 Å and O by 0.37 Å. The largest moments, in μB, are 1.77 on V.", "nearest_atoms_Å": ["V 0.00 0.00 0.00", "O -0.64 1.61 -0.68", "O 0.04 -1.28 -1.34", "O -1.11 -0.61 1.36", "O 1.71 0.29 0.66"]}, "Bader_charges_and_volumes_in_HSE06": "V +2.01 e and 9.4 Å³", "elastic_dipole_eV": {"HSE06": [5.2, 2.0, 2.6, 0.5, -0.7, -2.7], "DD-r²SCAN": [5.7, 2.4, 3.0, 0.5, -0.7, -2.8], "r²SCAN": [5.2, 2.3, 3.0, 0.5, -0.7, -2.4]}, "relaxation_volume_Å3": {"HSE06": 16.6, "DD-r²SCAN": 16.6, "r²SCAN": 14.8}, "relaxation_volume_with_the_Fermi_level_at_the_conduction_band_Å3": {"HSE06": -0.2, "DD-r²SCAN": -4.1, "r²SCAN": -0.1}, "slopes_of_the_formation_energy": {"meV_per_%_of_biaxial_strain": {"(0 0 1)": {"HSE06": -68, "DD-r²SCAN": -75, "r²SCAN": -68}}, "meV_per_%_of_strain_under_uniaxial_stress": {"[1 0 0], [0 1 0]": {"HSE06": -47, "DD-r²SCAN": -49, "r²SCAN": -43}, "[1 1 0]": {"HSE06": -3, "DD-r²SCAN": 2, "r²SCAN": 1}}}}], "levels": [{"transition": "(+1/0)", "above_the_valence_band_eV": {"HSE06": 2.85, "DD-r²SCAN": 3.83, "r²SCAN": 2.5}, "growth_of_its_distance_from_the_valence_band_meV_per_GPa": {"HSE06": 42, "DD-r²SCAN": 47, "r²SCAN": 36}, "growth_of_its_distance_from_the_conduction_band_meV_per_GPa": {"HSE06": 63, "DD-r²SCAN": 82, "r²SCAN": 57}}, {"transition": "(0/-1)", "above_the_valence_band_eV": {"HSE06": 4.87, "DD-r²SCAN": 5.97, "r²SCAN": 4.35}, "growth_of_its_distance_from_the_valence_band_meV_per_GPa": {"HSE06": 33, "DD-r²SCAN": 36, "r²SCAN": 28}, "growth_of_its_distance_from_the_conduction_band_meV_per_GPa": {"HSE06": 72, "DD-r²SCAN": 93, "r²SCAN": 65}}], "agreement_of_the_methods": "Each of the defect's volumes and slopes has 3 methods. Of the 15 that aren't close to zero, they agree on every sign, and their range is a median 22% of the largest size. They agree on the order of the charges' volumes.", "series_in_HSE06": {"hydrostatic_pressure": {"volume_change_%": [-1.5, 0.0, 1.5], "pressure_GPa": [0.52, 0.0, -0.45], "band_gap_eV": [7.754, 7.702, 7.649], "charge_+1": {"change_in_formation_energy_meV": [15, 0, -12], "the_same_at_the_conduction_band_meV": [67, 0, -66], "mean_distance_from_V_to_its_4_nearest_O_Å": [1.686, 1.686, 1.686]}, "charge_0": {"change_in_formation_energy_meV": [34, 0, -33], "mean_distance_from_V_to_its_4_nearest_O_Å": [1.759, 1.759, 1.759]}, "charge_-1": {"change_in_formation_energy_meV": [50, 0, -51], "mean_distance_from_V_to_its_4_nearest_O_Å": [1.857, 1.858, 1.859]}, "(+1/0)_above_the_valence_band_eV": [2.866, 2.848, 2.827], "(0/-1)_above_the_valence_band_eV": [4.885, 4.868, 4.851]}, "biaxial_strain_on_(0 0 1)": {"strain_%": [-2.0, -1.0, 0.0, 1.0, 2.0], "stress_GPa": [-1.82, -0.88, 0.0, 0.78, 1.53], "volume_change_per_unit_strain": 1.85, "band_gap_eV": [7.834, 7.768, 7.702, 7.633, 7.55], "rise_of_the_valence_top_beyond_its_mean_slope_meV": [-1, -1, 0, 4, 21], "charge_+1": {"change_in_formation_energy_meV": [24, 12, 0, -10, -6], "the_same_at_the_conduction_band_meV": [156, 78, 0, -79, -159], "mean_distance_from_V_to_its_4_nearest_O_Å": [1.685, 1.686, 1.686, 1.687, 1.687]}, "charge_0": {"change_in_formation_energy_meV": [101, 50, 0, -50, -101], "mean_distance_from_V_to_its_4_nearest_O_Å": [1.758, 1.758, 1.759, 1.76, 1.76]}, "charge_-1": {"change_in_formation_energy_meV": [133, 67, 0, -70, -151], "mean_distance_from_V_to_its_4_nearest_O_Å": [1.856, 1.857, 1.858, 1.859, 1.859]}, "(+1/0)_above_the_valence_band_eV": [2.925, 2.886, 2.848, 2.807, 2.753], "(0/-1)_above_the_valence_band_eV": [4.901, 4.885, 4.868, 4.849, 4.818]}, "uniaxial_stress_along_[1 0 0]_unless_another_is_named": {"strain_%": [-1.0, 0.0, 1.0], "stress_GPa": [-0.8, 0.0, 0.8], "volume_change_per_unit_strain": 0.89, "band_gap_eV": [7.733, 7.702, 7.657], "rise_of_the_valence_top_beyond_its_mean_slope_meV": [0, 0, 13], "charge_+1": {"direction": ["[0 1 0]", null, "[1 0 0]"], "change_in_formation_energy_meV": [-3, 0, 2], "the_same_at_the_conduction_band_meV": [28, 0, -43], "mean_distance_from_V_to_its_4_nearest_O_Å": [1.686, 1.686, 1.687]}, "charge_0": {"direction": ["[0 1 0]", null, "[1 0 0]"], "change_in_formation_energy_meV": [2, 0, -38], "mean_distance_from_V_to_its_4_nearest_O_Å": [1.759, 1.759, 1.759]}, "charge_-1": {"direction": ["[1 1 0]", null, "[1 0 0]"], "change_in_formation_energy_meV": [2, 0, -63], "mean_distance_from_V_to_its_4_nearest_O_Å": [1.858, 1.858, 1.859]}, "(+1/0)_above_the_valence_band_eV": [2.853, 2.848, 2.808], "(0/-1)_above_the_valence_band_eV": [4.868, 4.868, 4.843]}}, "run_times": ["HSE06 relaxation and search for lower states of the perfect supercell, in the DFT code (144 atoms): 24 s on one H200.", "HSE06 relaxation and search for lower states, in the DFT code, 3 runs (144 atoms): 25 to 37 s each on one H100.", "HSE06 relaxations and searches for lower states under strain of the perfect supercell, in the DFT code, 2 runs (144 atoms): 36 to 37 s each on one H100.", "HSE06 relaxations and searches for lower states under strain of the perfect supercell, in the DFT code, 3 runs (144 atoms): 38 to 68 s each on one H200.", "HSE06 relaxations and searches for lower states under strain, in the DFT code, 3 runs (144 atoms): 149 to 184 s each on one H100.", "DD-r²SCAN relaxation and search for lower states of the perfect supercell, in the DFT code (144 atoms): 47 s on one H200.", "DD-r²SCAN relaxation and search for lower states, in the DFT code, 3 runs (144 atoms): 39 to 58 s each on one H100.", "r²SCAN relaxation and search for lower states of the perfect supercell, in the DFT code (144 atoms): 97 s on 8 vCPUs (AMD EPYC).", "r²SCAN relaxation and search for lower states, in the DFT code, 3 runs (144 atoms): 166 to 350 s each on 8 vCPUs (AMD EPYC, Intel Xeon)."]}